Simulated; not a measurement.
{"property": "binding of a point defect to a dislocation", "host": "Ta", "host_structure": "bcc", "dislocation": "⟨100⟩ edge dislocation", "burgers_vector": "⟨100⟩, 3.28 Å long", "line": "⟨011⟩", "glide_plane": "{011}", "defect": "Sc in place of Ta", "series": ["Substitutes for Ta, and its vacancy, at the ⟨100⟩ edge dislocation in Ta, by defect", "Sc in place of Ta at the dislocations of Ta, by dislocation", "Substitutional Sc at the ⟨100⟩ edge dislocation in bcc elements, by host"], "definition": "The defect's energy in the perfect crystal less that at its best place found at the core, each over the same cell without it, so that a positive value means attraction. The defect is defined by the atoms added and removed, and may take any shape.", "cell": "A periodic cell of 408 atoms, 9.3 Å long along the line, has two straight dislocations of opposite sign. Each lies 19 Å from the nearest other, and the cell was strained to cancel its mean normal stresses across the line, which leaves shear stresses of up to 0.1 GPa. One dislocation takes the defect.", "method": "Plane-wave PAW DFT in our DFT code, at 0 K, with no vibrations or spin–orbit coupling. Every run has a cutoff of 330 eV (the middle of its fade, and below the program's default for many elements), with our DFT code's larger frozen core for Ta, and Gaussian smearing of 0.25 eV. PBEsol relaxed the structures, at its own lattice. The values in r²SCAN and RPBE are single points on those, scaled to each one's own volume. Each supercell's energy follows our DFT code's search for lower electronic states, magnetic ones included. The reference is a perfect supercell of 252 atoms with the same length along the line. Forces are under 0.02 eV/Å, with the atoms over 11 Å across the line from the defect held, on a 1×1×2 k-mesh that is shifted by a quarter step. Half-shifted meshes of 2×2×7 and 3×3×7 in the two cells, run from the same moments with no new search, change PBEsol's binding by +0.02 eV, which is added to each method's value. They also decide between places within 0.08 eV.", "search": "At the core the learned potential PET-MAD made 47 relaxations, from unlike sites and from random leaps. DFT relaxed 4 structures: the lowest of those and some sites picked for their strain or bonding. The perfect crystal was searched likewise, with 1 in DFT.", "known_errors": "This kind of calculation narrowly missed its check against measurements. r²SCAN gave 9 of 13 bindings within a factor of 1.5 (median error 18%), while H in Al, N in Fe, O in Ta and Ag in Al were 36 to 70% too weak. Differences between like cases had 13 of 16 signs right, but a median error of 53%, where 50% was allowed. That covers only the hosts Al, Fe, Ni, Cu, Ag, Ta and W. In a test with embedded-atom potentials, this cell bound a vacancy 25% more strongly in W and 1% more strongly in Fe than a cell over twice as wide. In 5 DFT repeats, a line at least half as long again changed the binding by 0.015 eV (3%) on average. In 11 random cases, a search twice as wide and from another seed changed none by over 0.03 eV (3%). On nine bindings in Al, Cu, Mo and W, eight of them in smaller cells, r²SCAN in VASP differed by 0.012 eV (2%) on average, and by at most 0.035 eV (9%). On 27 in Al, Nb and Ta it differed by 0.029 eV (4%) on average, and most for Fe, whose moments differed too: by 0.12 eV (14%) in Ta, and by 0.23 eV in Nb, where our DFT code found no binding. In 58 tests of r²SCAN, PBEsol and RPBE on small cells, these settings gave forces within 0.5% of those at 600 eV with the default cores.", "binding_energy_eV": {"PBEsol": 1.43, "r²SCAN": 1.47, "RPBE": 1.39}, "agreement": "All find attraction. They span 0.08 eV, or 6% of their mean size.", "by_place": {"about": "PBEsol's binding at each unlike place that it relaxed, on the relaxations' mesh, plus the finer meshes' change of the best place's binding. So the other rows can be 0.1 eV off.", "columns": ["x from the core's middle (Å)", "y", "the clean site's volume (% over the crystal's)", "nearest atoms", "binding (eV)"], "rows": [[0.4, 1.4, 23.6, "9 Ta at 2.69–3.30 Å", 1.43], [-1.2, 1.5, 15.1, "9 Ta at 2.69–3.31 Å", 1.34], [0.4, -1.1, -9.6, "11 Ta at 2.72–3.23 Å", 0.11], [-13.6, -0.2, 0.0, "14 Ta at 2.89–3.29 Å", -0.01, "between the dislocations"]]}, "structures_in_PBEsol": {"about": "Of the main states. Atoms are given in Å from the guest, with z along the line, and at the core y normal to {011}. The crystal's nearest neighbours are 2.84 Å apart. A Löwdin charge depends on its basis, and suits only a comparison of the two places.", "clean_core": {"atoms_unlike_the_crystal's_by_common_neighbour_analysis_in_4.64_ang_of_line": {"other": 10}}, "at_the_core": {"ang_from_the_core's_middle": 1.5, "side": "away from the extra half-plane (stretched)", "clean_site's_Voronoi_volume_percent_over_the_crystal's": 23.6, "nearest_atoms": "9 Ta at 2.69–3.30 Å", "ang_off_its_site": 0.3, "host_atoms_that_moved_over_0.3_bonds": 0, "Lowdin_charge_e": 0.41, "moment_added_to_the_cell_muB": 0.0, "atoms": ["Sc 0.00 0.00 0.00", "Ta -0.01 -2.69 0.00", "Ta -1.82 2.29 0.00", "Ta 1.86 2.31 0.00", "Ta 0.03 2.20 2.32", "Ta 0.03 2.20 -2.32", "Ta 2.31 0.28 2.31", "Ta 2.30 0.28 -2.32", "Ta -2.24 0.26 -2.40", "Ta -2.24 0.26 2.40", "Ta 2.81 -2.09 0.00", "Ta -2.85 -2.10 0.00", "Ta 1.36 -2.29 2.34", "Ta 1.36 -2.29 -2.34", "Ta -1.42 -2.35 -2.30", "Ta -1.42 -2.35 2.31", "Ta -4.01 0.36 0.00", "Ta 4.05 0.35 0.00"]}, "in_the_perfect_crystal": {"nearest_atoms": "14 Ta at 2.90–3.28 Å", "ang_off_its_site": 0.0, "host_atoms_that_moved_over_0.3_bonds": 0, "Lowdin_charge_e": 0.31, "moment_added_to_the_cell_muB": 0.0, "atoms": ["Sc 0.00 0.00 0.00", "Ta -1.68 0.00 2.37", "Ta -1.68 0.00 -2.37", "Ta 1.68 0.00 -2.37", "Ta 1.68 0.00 2.37", "Ta -1.68 -2.37 0.00", "Ta 1.68 -2.38 0.00", "Ta 1.68 2.37 0.00", "Ta -1.68 2.38 0.00", "Ta 0.00 -2.32 -2.31", "Ta 0.00 2.32 2.31", "Ta 0.00 -2.32 2.31", "Ta 0.00 2.32 -2.31", "Ta -3.28 0.00 0.00", "Ta 3.28 0.00 0.00"]}}, "run_times": ["PBEsol relaxation of the host alone in the dipole's cell, with a search for lower electronic states, in our DFT code (408 atoms): 94 s on one H100.", "a search of a defect's sites and shapes, with the learned potential PET-MAD, 2 runs (252 to 408 atoms): 59 to 134 s each on 16 vCPUs (AMD EPYC, Intel Xeon).", "PBEsol relaxation of the defect in the dipole's cell, with a search for lower electronic states, in our DFT code, 4 runs (408 atoms): 89 to 98 s each on one H100.", "PBEsol single point of the host alone in the dipole's cell, on a finer mesh, in our DFT code (408 atoms): 31 s on one H100.", "PBEsol single point of the defect in the dipole's cell, on a finer mesh, in our DFT code (408 atoms): 31 s on one H100.", "r²SCAN single point of the defect in the dipole's cell, with a search for lower electronic states, in our DFT code (408 atoms): 132 s on one H100.", "r²SCAN single point of the host alone in the dipole's cell, with a search for lower electronic states, in our DFT code (408 atoms): 131 s on one H100.", "RPBE single point of the defect in the dipole's cell, with a search for lower electronic states, in our DFT code (408 atoms): 72 s on one H100.", "RPBE single point of the host alone in the dipole's cell, with a search for lower electronic states, in our DFT code (408 atoms): 87 s on one H100.", "PBEsol relaxation of the host alone in the perfect supercell, with a search for lower electronic states, in our DFT code (252 atoms): 33 s on one H100.", "PBEsol relaxation of the defect in the perfect supercell, with a search for lower electronic states, in our DFT code (252 atoms): 35 s on one H100.", "PBEsol single point of the host alone in the perfect supercell, on a finer mesh, in our DFT code (252 atoms): 27 s on one H100.", "PBEsol single point of the defect in the perfect supercell, on a finer mesh, in our DFT code (252 atoms): 24 s on one H100.", "r²SCAN single point of the defect in the perfect supercell, with a search for lower electronic states, in our DFT code (252 atoms): 54 s on one H100.", "r²SCAN single point of the host alone in the perfect supercell, with a search for lower electronic states, in our DFT code (252 atoms): 57 s on one H100.", "RPBE single point of the defect in the perfect supercell, with a search for lower electronic states, in our DFT code (252 atoms): 32 s on one H100.", "RPBE single point of the host alone in the perfect supercell, with a search for lower electronic states, in our DFT code (252 atoms): 38 s on one H100."]}